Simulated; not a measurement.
{"property": "local vibrational modes of a defect", "host": "zinc-blende InP", "formula": "InP", "defect": "Be on a site of In paired with an interstitial H", "symbol": "Be_In–H_i", "charge": "0", "space_group_of_the_host": "F-43m", "series": ["Local modes of an interstitial H paired with another defect, in zinc-blende InP", "Local modes of Be_In–H_i in zinc-blende InP, by charge", "Local modes of Be_In–H_i(0) across hosts"], "method": "Every value is calculated by DFT, and not measured, in the plane-wave PAW program VASP 6.6.1, and is in the meta-GGA r²SCAN unless it's under another method's name. The cell has 64 sites, on the lattice of r²SCAN in our DFT code, with a shifted 2×2×2 k-mesh, a cutoff of 500 eV and the PAW files Be, H_GW, In_d and P_GW. Each run began with a rough one in PBEsol. The form and spin that it starts from were the lowest at this charge in HSE06, in a search of many sites, shapes and spins in our DFT code, on an earlier build, in which this charge is stable for some Fermi levels. That leaves out states whose carrier spreads into the host's bands. Such a search misses a lower form in about 4% of cases. r²SCAN relaxed that start, and moved each light atom (H#2 and Be#1) by ±0.02 Å along three axes. The other force constants began as the perfect supercell's in r²SCAN, with guessed springs for new bonds. Those that a local mode needs were then calculated, by further moves along it, until at least 95% of it lay along calculated moves. That analysis is by our own code. To compare methods, r²SCAN, the screened hybrid HSE06 and the GGAs PBEsol and RPBE were each set to relax the defect in a cell of 64 sites with one k-point, and to move it there along the highest of those modes, up to three (only the highest of a degenerate set), allowing for a small change in their shape. All keep that one lattice. Each method's own would change its values. A stretch's anharmonic levels solve Schrödinger's equation on r²SCAN's curve along that mode alone. That leaves out its coupling to bends, rotation and the neighbours' own motion, which matters most for H between two atoms or in a strong hydrogen bond. There is no dispersion term, spin–orbit coupling, temperature or zero-point expansion of the lattice.", "lab_check": "For modes of H, r²SCAN passed a check against 43 measured lines, mostly stretches, in Si, Ge, III–V and II–VI compounds and oxides. Taking the anharmonic fundamental where one is given, it was 3.3% off on average and 12% at worst, and its changes between defects in one host were 15% off, with the right sign in all 61 that were over 3%. Ten of those stretches have only a harmonic value, which was 5% too high on average. With the same anharmonic shifts, HSE06 was about 4% off (mostly too high), PBEsol 6% (mostly too low) and RPBE 3%. For modes of heavier atoms, r²SCAN passed a check against 45 measured lines in semiconductors, with none in an oxide. It found no mode for one. Its harmonic values of the rest were 2.0% off on average and 9% at worst, and its changes between defects in one host were 8% off, with the right sign in 269 of the 270 that were over 3%. HSE06 was about 2% off, and PBEsol and RPBE 3 to 4% too low. Over both H and heavier atoms, 45 isotope shifts were 4.6% off. Most of the measured lines were read in abstracts, reviews and tables, and no mode in a gap of the host's bands was among them.", "known_error": "No larger cell was tried in this host. In silicon, a cell of this size with this k-mesh mostly gave wavenumbers up to 3% lower than one of 216 sites, and another structure for H beside Pt or Ag. Harder PAW files at 950 eV changed 115 defects' modes by 0.5% on average and 7% at most. Moving every atom changed three defects' by at most 0.2%. A mode near a band's edge can count as local in one cell and not in another, and one can be missed if it's weakly localised, above all in a gap, or if it lies mostly on a displaced neighbour. Under 1,000 cm⁻¹ HSE06's values, which come from its forces, are now and then rough. ", "definitions": "A local mode here lies outside the perfect crystal's phonon bands (over 1% above their top, or in a gap and 2.5% clear of them), and has at least 30% of its kinetic energy on the light atoms and their neighbours. The defect's other atoms may have modes of their own, which are given apart, and only where they were calculated and lie over 2% above the bands. The point group is that of the atoms within about 3 Å of the defect, to 0.05 Å. Modes that it makes degenerate are given as one, at their mean, since the cell's shape and its k-points can split them, and can lower the point group too. Wavenumbers are harmonic unless they're called anharmonic, and are for each element's commonest isotope. Whether a mode shows in infrared absorption or Raman scattering isn't calculated. A light atom's force constants and own wavenumbers are with every other atom held, along its three principal axes, and aren't lines of a spectrum. Its quartiles are those of the wavenumbers among which its kinetic energy along that axis is shared once all atoms move. Inside the host's bands these are rough, since they rest mostly on the perfect crystal's force constants, and are no sharp lines. A small v is a vacancy.", "notes": ["In the run with a net spin of 2 μB the energy stopped changing before the density was self-consistent, so that energy is rough.", "It may have further local modes, whose calculation didn't settle."], "structure_in_r²SCAN": {"shape": "One Be lies 0.63 Å from a 4-fold site of In, with 1 H at 2.06 Å and 3 P at 2.17 Å. One H lies between the sites, with 1 P at 1.42 Å. Those two atoms are 2.06 Å apart.", "point_group": "C3v", "atoms_Å": {"Be#1": "0.000 0.000 0.000", "H#2": "-1.190 -1.190 1.190", "P#3": "-2.010 -2.009 2.009", "P#4": "-1.658 0.993 -0.993", "P#5": "0.993 -1.657 -0.993", "P#6": "0.993 0.993 1.658", "P#7": "-1.830 -1.830 -4.083", "P#8": "4.083 -1.830 1.830", "P#9": "-1.830 4.083 1.829", "In#10": "-0.328 -3.382 3.382", "In#11": "-3.382 -3.383 0.327", "In#12": "-3.382 -0.327 3.382"}, "largest_force_left_eV/Å": 0.003}, "electrons_in_r²SCAN": {"net_spin_μB": 0, "least_gap_within_one_spin_at_the_k_point_eV": 2.0, "energies_of_other_net_spins_above_it_unrelaxed_with_64_sites_and_one_k_point_eV": {"2 μB": 2.05}}, "top_of_the_host's_phonon_bands_in_r²SCAN": "341 cm⁻¹, from the force constants of a perfect cell of 216 sites. Those lack the long-range field of the longest longitudinal optical waves, which may lie higher, or in a gap. Without that field a gap among the optical bands can also close, and a mode in it then isn't listed.", "local_modes": [{"r²SCAN_wavenumber_cm⁻¹": 2328, "degeneracy": 1, "lies": "582% above the host's phonon bands", "motion": "It mainly stretches P#3–H#2.", "shares_of_its_kinetic_energy": {"H#2": 0.97, "P#3": 0.03}, "moves_for_a_longest_of_1": {"H#2": "0.58 0.58 -0.58"}, "changes_of_bonds_with_those_moves": {"H#2–P#3": 1.03, "Be#1–H#2": -1.0}, "direction_of_H#2's_move": "0° from a ⟨111⟩ direction", "isotopes_in_r²SCAN": [{"change": "D in place of H at H#2", "wavenumber_cm⁻¹": 1672, "shift_cm⁻¹": -656.4, "ratio_of_H's_to_D's": 1.393}], "anharmonic_in_r²SCAN": {"fundamental_cm⁻¹": 2222, "change_from_the_harmonic_%": -4.6, "first_overtone_cm⁻¹": 4343, "fundamental_with_D_cm⁻¹": 1617, "ratio_of_H's_to_D's": 1.374, "change_in_P#3–H#2_in_Å_and_energy_in_eV": ["-0.310 1.661", "-0.155 0.310", "0.000 0.000", "0.155 0.179", "0.310 0.557", "0.465 1.000"]}, "by_method_with_64_sites_and_one_k_point_cm⁻¹": {"r²SCAN": 2346, "HSE06": 2378, "PBEsol": 2208, "RPBE": 2264}, "methods'_range_as_%_of_their_mean": 7.4}, {"r²SCAN_wavenumber_cm⁻¹": 554, "degeneracy": 2, "split_in_this_cell_into_cm⁻¹": [554, 554], "lies": "62% above the host's phonon bands", "shares_of_its_kinetic_energy": {"Be#1": 0.75, "H#2": 0.08, "P#4": 0.05, "P#5": 0.05, "P#6": 0.05}, "isotopes_in_r²SCAN": [{"change": "D in place of H at H#2", "wavenumber_cm⁻¹": 550, "shift_cm⁻¹": -3.9, "ratio_of_H's_to_D's": 1.007}], "by_method_with_64_sites_and_one_k_point_cm⁻¹": {"r²SCAN": 562, "HSE06": 565, "PBEsol": 562, "RPBE": 584}, "methods'_range_as_%_of_their_mean": 3.9}, {"r²SCAN_wavenumber_cm⁻¹": 500, "degeneracy": 2, "split_in_this_cell_into_cm⁻¹": [501, 499], "lies": "46% above the host's phonon bands", "motion": "H#2 moves across its bond to P#3: a bend, or wag.", "shares_of_its_kinetic_energy": {"H#2": 0.8, "P#3": 0.09, "Be#1": 0.07}, "isotopes_in_r²SCAN": [{"change": "D in place of H at H#2", "no_value": "It then mixes with other modes, or no longer counts as local."}], "by_method_with_64_sites_and_one_k_point_cm⁻¹": {"r²SCAN": 505, "HSE06": 516, "PBEsol": 488, "RPBE": 495}, "methods'_range_as_%_of_their_mean": 5.7}, {"r²SCAN_wavenumber_cm⁻¹": 346, "degeneracy": 1, "lies": "1% above the host's phonon bands, but so near them that the longest longitudinal optical waves, which the cell lacks, may reach it", "motion": "It's mostly a motion of other atoms, with under a tenth of its kinetic energy on H#2 and Be#1.", "shares_of_its_kinetic_energy": {"P#4": 0.13, "P#5": 0.13, "P#6": 0.12, "P#7": 0.08, "P#9": 0.07, "P#8": 0.06, "Be#1": 0.04}, "moves_for_a_longest_of_1": {"Be#1": "0.58 0.58 -0.57", "H#2": "0.04 -0.08 0.08", "P#3": "0.01 -0.05 0.04", "P#4": "-0.99 0.06 0.00", "P#5": "0.06 -0.98 0.02", "P#6": "0.09 -0.01 0.95", "P#7": "-0.27 -0.26 -0.65", "P#8": "0.59 -0.19 0.25", "P#9": "-0.30 0.59 0.32"}, "changes_of_bonds_with_those_moves": {"Be#1–H#2": 1.06, "Be#1–P#5": 0.68, "Be#1–P#4": 0.7, "Be#1–P#6": 0.67}}, {"r²SCAN_wavenumber_cm⁻¹": 262, "degeneracy": 1, "lies": "in the gap between the host's phonon bands, from 179 to 295 cm⁻¹", "shares_of_its_kinetic_energy": {"Be#1": 0.35, "P#6": 0.16, "P#4": 0.15, "P#5": 0.15}, "moves_for_a_longest_of_1": {"Be#1": "0.58 0.57 -0.58", "H#2": "0.00 -0.06 0.06", "P#3": "-0.01 -0.05 0.05", "P#4": "0.12 0.25 -0.23", "P#5": "0.24 0.10 -0.24", "P#6": "0.25 0.23 -0.13"}, "changes_of_bonds_with_those_moves": {"Be#1–H#2": 1.07}, "direction_of_Be#1's_move": "1° from a ⟨111⟩ direction"}, {"r²SCAN_wavenumber_cm⁻¹": 230, "degeneracy": 2, "split_in_this_cell_into_cm⁻¹": [232, 229], "lies": "in the gap between the host's phonon bands, from 179 to 295 cm⁻¹", "shares_of_its_kinetic_energy": {"P#6": 0.21, "P#4": 0.2, "P#5": 0.2, "Be#1": 0.12}}, {"r²SCAN_wavenumber_cm⁻¹": 209, "degeneracy": 1, "lies": "in the gap between the host's phonon bands, from 179 to 295 cm⁻¹", "motion": "It's mostly a motion of other atoms, with under a tenth of its kinetic energy on H#2 and Be#1.", "shares_of_its_kinetic_energy": {"P#3": 0.7, "In#12": 0.08, "In#10": 0.07, "In#11": 0.07, "H#2": 0.02}, "moves_for_a_longest_of_1": {"H#2": "-0.58 -0.56 0.56", "P#3": "-0.59 -0.57 0.57", "P#5": "-0.04 0.01 0.03", "In#10": "-0.05 0.11 -0.11", "In#11": "0.11 0.11 0.05", "In#12": "0.12 -0.05 -0.12"}, "changes_of_bonds_with_those_moves": {"Be#1–H#2": 1.01}, "isotopes_in_r²SCAN": [{"change": "D in place of H at H#2", "wavenumber_cm⁻¹": 206, "shift_cm⁻¹": -2.3, "ratio_of_H's_to_D's": 1.011}]}], "light_atoms_in_r²SCAN": [{"atom": "H#2", "neighbours_Å": {"P#3": 1.419}, "principal_axes": [{"axis": "-0.58 -0.58 0.58", "force_constant_eV/Å²": 19.5, "own_wavenumber_cm⁻¹": 2293, "quartiles_cm⁻¹": [2330, 2330, 2330]}, {"axis": "0.21 0.58 0.79", "force_constant_eV/Å²": 0.88, "own_wavenumber_cm⁻¹": 487, "quartiles_cm⁻¹": [500, 500, 500]}, {"axis": "-0.79 0.57 -0.22", "force_constant_eV/Å²": 0.87, "own_wavenumber_cm⁻¹": 483, "quartiles_cm⁻¹": [500, 500, 500]}], "harmonic_zero_point_energy_saved_by_D_meV": 58}, {"atom": "Be#1", "neighbours_Å": {"H#2": 2.061, "P#5": 2.172, "P#4": 2.172, "P#6": 2.173}, "principal_axes": [{"axis": "0.33 0.48 0.81", "force_constant_eV/Å²": 8.5, "own_wavenumber_cm⁻¹": 507, "quartiles_cm⁻¹": [550, 550, 550]}, {"axis": "0.75 -0.66 0.09", "force_constant_eV/Å²": 8.5, "own_wavenumber_cm⁻¹": 506, "quartiles_cm⁻¹": [550, 550, 550]}, {"axis": "0.58 0.58 -0.58", "force_constant_eV/Å²": 3.01, "own_wavenumber_cm⁻¹": 301, "quartiles_cm⁻¹": [260, 310, 330]}]}], "bonds_by_method_with_64_sites_and_one_k_point_Å": {"H#2–P#3": {"r²SCAN": 1.417, "HSE06": 1.417, "PBEsol": 1.441, "RPBE": 1.43}, "Be#1–H#2": {"r²SCAN": 2.072, "HSE06": 2.079, "PBEsol": 2.034, "RPBE": 2.007}}, "host_crystal": {"primitive_cell_Å": ["2.9534 -2.9534 0.0000", "-2.9534 0.0000 -2.9533", "2.9534 2.9534 0.0000"], "supercell_matrices": {"64 sites": [[-2, -4, -2], [-2, 0, 2], [-2, 0, -2]]}}, "run_times": ["r²SCAN relaxation, force constants and local modes, in VASP, in the small cell, on a 2×2×2 k-mesh (65 atoms): 10,886 s on 32 vCPUs (AMD EPYC).", "r²SCAN relaxation and displacements, in VASP, in the small cell (65 atoms): 879 s on 16 vCPUs (Intel Xeon).", "HSE06 relaxation and displacements, in VASP, in the small cell (65 atoms): 2,418 s on 32 vCPUs (AMD EPYC).", "PBEsol relaxation and displacements, in VASP, in the small cell (65 atoms): 587 s on 16 vCPUs (AMD EPYC).", "RPBE relaxation and displacements, in VASP, in the small cell (65 atoms): 666 s on 16 vCPUs (AMD EPYC).", "r²SCAN single point at another spin, in VASP, in the small cell (65 atoms): 218 s on 16 vCPUs (AMD EPYC)."]}